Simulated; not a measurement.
{"formula": "Sr5Al2Si7", "space_group": "C2/m", "property": "orbital make-up of the electronic states", "method": {"name": "r²SCAN, with Löwdin's projections of the states", "program": "our DFT code", "known_error": "In our tests on 61 crystals, our DFT code and VASP agreed within 0.05 eV on a centre and 1 point on a share nine times in ten, but another choice of orbitals often changes a share by 10 to 60% of itself, and typically moves a centre by 0.1 eV, or by 0.3 for an early metal's d and 0.7 for a metal's p."}, "notes": ["Our DFT code projects the states on free atoms' orbitals, made orthogonal by Löwdin's method, and our own script averages over energy, so counts and shares are approximate.", "A shell's centre is the mean energy of the middle 80% of its filled states, over all its element's atoms, and its marks are the means around their 10% and 90% points. Its count includes its share of the bonds, so a formally empty shell has one too.", "Energies are from the Fermi level, and states are counted down to −17 eV. A shell may have gaps between its marks, so its centre is a mean and needn't be a level. Weight in a distant band can pull a mark far out, and the centre too.", "Densities of states are of both spins, and are converged to about 5%, except beside narrow peaks and in dips. Those at the Fermi level are averaged over about 0.1 eV, so beside a steep edge they take in its tail.", "The rest of the states lies in shells that aren't named, such as most elements' outer s, or in no orbital, as between the atoms. Most metals' empty p shells aren't projected on, so their neighbours' counts and shares take in part of that weight.", "The empty d shell of Sr is projected on for the shares, and not for the counts.", "The d shell of Sr is wide enough to take in part of the neighbours' states, so its weight at the Fermi level can be too high."], "structure": {"cell": {"a": 8.232, "b": 9.822, "c": 17.792, "beta": 103.37}, "sites": [["Sr", "4g", 0, 0.2082, 0], ["Sr", "4h", 0, 0.252, 0.5], ["Sr", "4i", 0.2532, 0, 0.8573], ["Sr", "8j", 0.1548, 0.2228, 0.2858], ["Al", "4i", 0.2751, 0, 0.5714], ["Al", "4i", 0.4323, 0, 0.2346], ["Si", "4i", 0.0821, 0, 0.656], ["Si", "4i", 0.1464, 0, 0.1415], ["Si", "4i", 0.1972, 0, 0.4302], ["Si", "4i", 0.3216, 0, 0.0472], ["Si", "4i", 0.4298, 0, 0.3701], ["Si", "8j", 0.1486, 0.3129, 0.8606]], "relaxed_in": "r²SCAN", "starting_structure": "a guess, made by putting other elements into a known structure and scaling its cell"}, "values": {"filled_shells": {"Al 3p": {"electrons_per_atom": 2.4, "centre_eV": -3.66, "lower_mark_eV": -8.9, "upper_mark_eV": -1.0}, "Si 3p": {"electrons_per_atom": 3.3, "centre_eV": -2.97, "lower_mark_eV": -6.9, "upper_mark_eV": -1.1}}, "states_at_the_fermi_level_per_eV_per_atom": 0.31, "mean_states_per_eV_per_atom_in_ranges_from_the_fermi_level": {"−1.5 to 0 eV": 0.29, "−0.3 to 0 eV": 0.36, "0 to 0.3 eV": 0.3, "0 to 1.5 eV": 0.4}, "shares_at_the_fermi_level_percent": {"Sr 4d": 44, "Si 3p": 34, "Al 3p": 10, "the rest": 12}, "states_at_the_fermi_level_per_eV_per_atom_of_its_element": {"Sr 4d": 0.39, "Al 3p": 0.21, "Si 3p": 0.21}}, "ground_state": {"method": "r²SCAN", "program": "our DFT code", "energy_above_hull_meV_per_atom": 22, "magnetic_order": "none"}, "notes_on_the_results": {"notes": ["Within 1.5 eV of the Fermi level the density of states, per eV and atom and averaged over about 0.1 eV, is highest (0.57) at the upper end of that range. Within 1.5 eV of the Fermi level it is lowest (0.14) at −0.60 eV."]}, "run_times": {"this_property": ["Our DFT code, r²SCAN single point with density of states, 2 runs (28 atoms, 108 k-points, 484-point k-mesh for the density of states): 84 to 90 s each on 16 vCPUs (AMD EPYC).", "Of these, the runs added for the analysis of the shells (methods run: r²SCAN) used 24 vCPU-minutes.", "Of these, the runs added for the analysis of the Fermi level (methods run: r²SCAN) used 22 vCPU-minutes.", "A calculation may also rest on runs that weren't added for it."]}}